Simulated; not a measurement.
{"formula": "Zr4Rh3Pd", "space_group": "Pm", "property": "plasma frequency and Fermi velocity", "method": {"name": "r²SCAN", "program": "The DFT code and BoltzTraP2 26.3.1", "known_error": "In our tests on 28 metals, its plasma frequencies missed the measured ones by 13% in the median and were mostly too high, most of all in the magnets Fe and FeSn, at 1.7 and 2.6 times the measured."}, "notes": ["BoltzTraP2 interpolated the bands from 1028 irreducible k-points. The sums over the Fermi surface are at 300 K, without spin–orbit coupling. The plasma frequency is Drude's, unscreened. All electrons are taken to have one mean free path λ, which isn't calculated. Correlations that make electrons heavier are left out."], "structure": {"cell": {"a": 5.339, "b": 4.438, "c": 6.183, "beta": 90.21}, "sites": [["Zr", "1a", 0, 0, 0], ["Zr", "1a", 0.22, 0, 0.5126], ["Zr", "1b", 0.5014, 0.5, 0.1531], ["Zr", "1b", 0.714, 0.5, 0.6571], ["Rh", "1a", 0.5296, 0, 0.8819], ["Rh", "1a", 0.6901, 0, 0.3753], ["Rh", "1b", 0.1926, 0.5, 0.785], ["Pd", "1b", 0.0172, 0.5, 0.286]], "relaxed_in": "r²SCAN", "starting_structure": "a guess, made by putting other elements into another crystal's structure, and relaxing or resizing it with learned potentials"}, "values": {"plasma_frequency_eV": 3.07, "rms_fermi_velocity_1e5_m_per_s": 2.79, "resistivity_times_mean_free_path_1e-16_ohm_m2": 16.1, "lowest_plasma_frequency_eV": 2.87, "highest_plasma_frequency_eV": 3.17, "resistivity_times_mean_free_path_along_best_axis_1e-16_ohm_m2": 14.7, "resistivity_times_mean_free_path_along_worst_axis_1e-16_ohm_m2": 17.4}, "ground_state": {"method": "r²SCAN", "program": "dft", "energy_above_hull_meV_per_atom": 1, "magnetic_order": "none"}, "notes_on_the_results": {"notes": ["The plasma frequency is 3.17 eV at 19° from [101], 3.15 at 21° from a and 2.87 along b, with a root mean square of 3.07. On their own k-mesh, these sums have 0.84 states per eV and atom at the Fermi level.", "The resistivity times λ is 14.7 × 10⁻¹⁶ Ω m² at 4° from the normal to the ab plane, 16.4 at 4° from a and 17.4 along b, with a harmonic mean of 16.1."]}, "run_times": {"this_property": ["r²SCAN single point with band energies, 5 runs (8 atoms, 300 k-points): from 17 s (bands at 147 k-points) to 38 s (bands at 1,028 k-points) on 16 vCPUs (AMD EPYC), summing to 2.0 min.", "BoltzTraP2, band interpolation and Boltzmann transport, 3 runs (8 atoms, 6 bands): from 4 s (147 irreducible k-points) to 6 s (1,028 irreducible k-points) on 4 vCPUs (AMD EPYC), summing to 15 s.", "Together these used 33 vCPU-minutes."]}}